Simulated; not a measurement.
{"reaction": "Rh(MeCp)(chd) + O → Rh(cyclo[CH2CHCHCHCHCH])(MeCp) + OH", "what": "Abstraction in the gas: O takes H from C.", "abbreviations": {"MeCp": "methylcyclopentadienyl, C6H7", "chd": "1,3-cyclohexadiene, C6H8"}, "about": "One reaction of two uncharged molecules in the gas. The first is a precursor for atomic layer or chemical vapour deposition, a fragment of one or the product of its earlier exchanges, and the other a co-reactant, etchant, by-product or radical that it may meet. Such reactions run where doses overlap, and are only analogues of those on a surface. The reaction was listed by rule, so the same pair may react faster in another way, and its molecules may never have been made. Each is taken as a monomer, though some, such as BH3 and many of Al's, dimerise. Formulas show which atoms are joined, and no multiple bonds.", "method": {"program": "PySCF 2.15.1, in Gaussian basis sets with density fitting. Elements beyond Kr have scalar-relativistic core potentials, and lighter ones no relativity.", "search": "The learned potential OrbMol-v2 searched each molecule's shapes, conformers and spins. It sought the path from random guesses with the bonds half made, and by drawing the free molecules together, and followed each saddle down on both sides. Isomers of one complex are taken to interconvert freely.", "structures": "The lowest few forms of each molecule and the lowest path's saddles were relaxed in ωB97X-D3(BJ), in def2-TZVP with def2-SVP on C and H. So were that path's intermediates, and the reactants' complex and the deepest one where the potential binds them by over 34 kJ/mol, in one whole spin. That functional also gave the harmonic vibrations (by finite differences), the dipoles, the Mayer bond orders and the Hirshfeld charges, whose free atoms are spherical, spin-restricted Hartree–Fock ones.", "energies": "Single points on those structures in def2-TZVPD, with no counterpoise correction. ωB97M-V is the main method, and each molecule has the spin that is lowest in it. Open shells are unrestricted, and so is a singlet saddle, pair's complex or molecule with a partly filled d shell, where ωB97X-D3(BJ) finds that lower. Those states were tested for stability only in that functional, from which the others start. The d⁰ molecules of Cr, Ru and Os were tested too, unless a doubt says otherwise, but are taken as open shells only where all four functionals prefer that by 8 kJ/mol or more, since exact exchange favours it. Other singlet molecules are restricted and untested. r²SCAN has no exact exchange, and usually puts barriers too low. Spin–orbit coupling is left out, but for the levels of free O, OH and halogen atoms, which are from separate first-order PBE0 runs in our DFT code.", "thermal_terms": "Ideal gases at 1 bar, of rigid rotors with unscaled harmonic vibrations, each in one conformer. The entropy of modes under about 100 cm⁻¹ is damped by Grimme's formula. All the methods share these terms.", "rates": "Transition-state theory from the free reactants over each saddle, with Eckart's tunnelling. That is in series with their meeting, as hard spheres 5 Å across, and with the products' parting, by detailed balance with such a meeting (or for a single product, with its falling apart at kT/h). They're forward rates, in the limit of high pressure, with any complex in a steady state. An error of 10 kJ/mol changes one eightfold at 300 °C. The shared entropies' error can be tenfold too, and isn't in the spread."}, "known_errors": ["Against measurements on small molecules, ωB97M-V missed three of our five marks. Its reaction enthalpies are off by 7 kJ/mol on average (8%) in 27 cases with no transition metal, which passed, and by 20 (24%) in 14 with one, which missed. Its 16 rates of abstraction are off threefold on average, which passed. Its 12 other rates are off twentyfold, and their changes between like cases by 106%, which missed. The worst are its only two of transition metals: Ti(NMe2)4 with NH3 is ten million times too slow, for no known reason, and Fe(CO)4 with H2, which changes spin, 20,000 times too fast. Its 20 activation energies are off by 7 kJ/mol (42%), which missed. In that order CCSD(T), which lacks that Ti case, is off by 6%, 16%, elevenfold, eightfold and 21%. Four more cases have no calculated rate. Nearly all the rates are of silanes and germanes, and none is of Mo, W, Ru, Rh or Ir, nor of an exchange between centres, a silylation, an addition to an oxo or a transfer of O.", "In 47 random cases with a rate, most of them small, a separate search from other random starts gave one over ten times higher in 1 (2%), by 300,000 times, and over ten times lower in 2.", "DFT refines only the potential's lowest saddle for a stage, unless that fails. "], "molecules": {"Rh(MeCp)(chd)": {"spin": "singlet", "reacting_bonds": ["C–H 1.11 Å, order 0.94"], "charges_e": ["Rh +0.33", "C -0.08"], "dipole_D": 0.48, "symmetry_number": 1}, "O": {"spin": "triplet", "dipole_D": 0.0, "symmetry_number": 1}, "Rh(cyclo[CH2CHCHCHCHCH])(MeCp)": {"spin": "doublet", "charges_e": ["Rh +0.30"], "dipole_D": 0.51, "symmetry_number": 1}, "OH": {"spin": "doublet", "reacting_bonds": ["O–H 0.98 Å, order 0.99"], "charges_e": ["O -0.17"], "dipole_D": 1.75, "symmetry_number": 1}}, "reaction_enthalpy_at_298_K_kJ_mol": {"ωB97M-V": -91.5, "PW6B95-D3(BJ)": -92.6, "PBE0-D3(BJ)": -87.2, "r²SCAN-D4": -100.4, "range": "13.2 kJ/mol, 14% of their mean size", "signs": "agree"}, "of_which_zero_point_kJ_mol": -13.5, "reaction_entropy_at_298_K_J_mol_K": 37.2, "ωB97M-V_reaction_free_energy_at_1_bar_kJ_mol": {"100 °C": -105.3, "200 °C": -109.1, "300 °C": -112.9, "400 °C": -116.8}, "paths": [{"whole_spin": "triplet", "tries": 176, "path": "The lowest that one search found. A lower one may exist.", "another_search": "Those tries were in two searches, and the other's path is 0.4 powers of ten slower at 300 °C in ωB97M-V.", "stages": [{"saddle_between": "the reactants' complex and the products' complex, by descents on the potential, whose saddle is like this one", "imaginary_mode_cm-1": "1789i", "enthalpy_over_the_free_reactants_at_298_K_kJ_mol": {"ωB97M-V": -140.8, "PW6B95-D3(BJ)": -154.2, "PBE0-D3(BJ)": -161.9, "r²SCAN-D4": -215.7, "range": "74.9 kJ/mol, 45% of their mean size", "signs": "agree"}, "of_which_zero_point_kJ_mol": -10.4, "entropy_at_298_K_J_mol_K": -132.8, "parting": ["C–H 1.27 Å, order 0.60"], "forming": ["O–H 1.28 Å, order 0.39"], "other_bonds_between_the_two": ["Rh–O 1.87 Å, order 0.97"], "charge_on_the_first_reactants_atoms_e": 0.35, "spin_on_them": 1.32, "structure_Å": "Rh 0.00 0.00 0.00; C -2.40 -0.49 2.28; H -2.64 -0.41 3.36; H -3.05 0.23 1.75; H -2.67 -1.50 1.95; C -0.95 -0.20 2.04; C -0.35 1.10 1.96; H -0.89 2.04 2.02; C 1.05 0.95 1.79; H 1.78 1.75 1.69; C 1.32 -0.46 1.73; H 2.30 -0.91 1.58; C 0.10 -1.17 1.95; H -0.02 -2.25 1.98; C -1.19 1.77 -2.21; H -1.29 2.86 -2.17; C -1.62 0.98 -1.05; H -2.19 1.51 -0.28; C -1.74 -0.43 -1.15; H -2.46 -0.94 -0.50; C -1.47 -1.09 -2.48; H -2.43 -1.14 -3.04; H -1.12 -2.12 -2.34; C -0.44 -0.29 -3.27; H 0.56 -0.37 -2.50; H -0.14 -0.75 -4.22; C -0.66 1.15 -3.30; H -0.30 1.74 -4.14; O 1.18 -0.43 -1.38"}], "lowest_complexes_found": [{"what": "the products' complex", "enthalpy_over_the_free_reactants_at_298_K_kJ_mol": {"ωB97M-V": -255.6, "PW6B95-D3(BJ)": -255.6, "PBE0-D3(BJ)": -254.5, "r²SCAN-D4": -289.6, "range": "35.1 kJ/mol, 13% of their mean size", "signs": "agree"}, "entropy_at_298_K_J_mol_K": -112.1, "parting": ["C–H 3.69 Å, order 0.00"], "forming": ["O–H 0.96 Å, order 0.96"], "other_bonds_between_the_two": ["Rh–O 1.94 Å, order 0.86"], "charge_on_the_first_reactants_atoms_e": 0.42, "spin_on_them": 1.86}, {"what": "the reactants' complex", "enthalpy_over_the_free_reactants_at_298_K_kJ_mol": {"ωB97M-V": -170.3, "PW6B95-D3(BJ)": -176.1, "PBE0-D3(BJ)": -178.7, "r²SCAN-D4": -227.6, "range": "57.3 kJ/mol, 30% of their mean size", "signs": "agree"}, "entropy_at_298_K_J_mol_K": -109.4, "parting": ["C–H 1.10 Å, order 0.92"], "forming": ["O–H 2.33 Å, order 0.00"], "other_bonds_between_the_two": ["Rh–O 1.77 Å, order 1.36"], "charge_on_the_first_reactants_atoms_e": 0.31, "spin_on_them": 1.06}]}], "rates": {"°C": [100, 200, 300, 400], "log10_rate_constant_cm3_per_molecule_and_s": {"ωB97M-V": [-9.2, -9.2, -9.2, -9.1], "PW6B95-D3(BJ)": [-9.2, -9.2, -9.2, -9.1], "PBE0-D3(BJ)": [-9.2, -9.2, -9.2, -9.1], "r²SCAN-D4": [-9.2, -9.2, -9.2, -9.1], "range": [0.0, 0.0, 0.0, 0.0]}, "ωB97M-V_log10_chance_per_collision": [0.0, 0.0, 0.0, 0.0], "ωB97M-V_limited_at_300_°C_by": "the reactants' meeting, so this is only a ceiling, and the need to line up can make the real rate far lower", "ωB97M-V_tunnelling_factor_at_the_highest_saddle": [1.0, 1.0, 1.0, 1.0]}, "doubts": ["Some of these results are doubtful; see the notes after them."], "notes_on_the_results": {"doubts": ["Its highest saddle lies below the free reactants in electronic energy, where transition-state theory overstates the rate. No barrier was sought on the way into the complex before it.", "At 100 °C and 1 bar a complex's free energy in ωB97M-V is 108 kJ/mol under both the free reactants' and the products'. So once collisions have cooled it the pair can be held there, and the products may come far more slowly than this rate, which counts only free reactants."]}, "run_times": ["search over shapes, conformers and spins, with the learned potential OrbMol-v2, 2 runs (27 to 28 atoms): 153 to 198 s each on 16 vCPUs (AMD EPYC, Intel Xeon).", "ωB97X-D3(BJ) relaxations and vibrations, and single points in four functionals, in PySCF, 2 runs (27 to 28 atoms): 5,480 to 13,975 s each on 8 vCPUs (AMD EPYC).", "ωB97X-D3(BJ) relaxations and vibrations, and single points in four functionals, in PySCF, 2 runs (1 to 2 atoms): 5 to 7 s each on 4 vCPUs (AMD EPYC).", "search over shapes, conformers and spins, with the learned potential OrbMol-v2 (2 atoms): 9 s on 4 vCPUs (Intel Xeon).", "search for a reaction's path, with the learned potential OrbMol-v2, 2 runs (29 atoms): 1,422 to 1,438 s each on 16 vCPUs (AMD EPYC).", "ωB97X-D3(BJ) saddle search and vibrations, and single points in four functionals, in PySCF, 2 runs (29 atoms): 5,677 to 5,706 s each on 16 vCPUs (AMD EPYC).", "ωB97X-D3(BJ) relaxation of a complex, its vibrations, and single points in four functionals, in PySCF, 4 runs (29 atoms): 4,225 to 6,566 s each on 16 vCPUs (AMD EPYC)."]}